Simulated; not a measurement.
{"material": "Fm-3m ThP(100) on R-3m CuAlO₂(01-12)", "family": "metals on semiconductors and insulators", "design": {"substrate": "CuAlO2", "film": "ThP", "fit": 1}, "method": "One abrupt interface between two stoichiometric slabs in vacuum, at 0 K, with the film strained to the substrate. Indices are on the axes of each space group's standard setting. Each crystal was relaxed beforehand in r²SCAN+rVV10 in VASP. The learned potential PET-MAD ranked its faces and endings, and with D3 chose the arrangement, and but for magnetic metals and some other magnets set the film's thinning and inner displacements and each slab's far face, which DFT holds as they are. r²SCAN+rVV10 in our DFT code (PAW, 480 eV, dipole correction) relaxed up to 6 Å on each side of the interface, and the same atoms of each slab alone, for up to three pairs of endings. The values are those of the pair with the highest work of separation less the cost of its two cuts, which is the potential's less what the bare slabs gain in DFT. Band edges are those of the unstrained bulk crystals in HSE06, plus any spin–orbit shift from r²SCAN in VASP, lined up by the atoms' potentials in each slab's middle, and followed to the interface along any field there.", "check_against_measurements": {"summary": "The barriers were compared with published measurements on 249 pairs, whatever face was measured and with a pair's two barriers related by its measured gap, and were 0.45 eV off for electrons and 0.53 for holes (root mean square), with the largest misses on wide gaps. Their differences between two substrates under one metal beat predicting none, though for electrons only narrowly without the gaps of over 5 eV, but those between two metals on one substrate didn't: they were 0.44 eV off against 0.38, though 70% of those measured at 0.2 eV or more had the right sign. The works were compared with those of 62 pairs, mostly from liquid drops on ceramics or glass and then raised by 28% (the median by which the solid metals' calculated surface energies exceed their liquids' measured surface tensions), and were 0.76 J/m² too high on average, most of all on nitrides, SiC and diamond, and their differences were worse than predicting none (1.04 against 0.54 J/m²). The dipole is unchecked. Where two metals' barriers were calculated to differ by 0.65 eV or more, the measured difference was typically a third of that, so a ranking of metals is the calculation's, and may not hold in real contacts. The 25 electron barriers that were calculated at 0.6 eV or less, with 1.5 eV or more for holes, were 0.5 eV too low on average. About a fifth of the library was added after this comparison: most of its magnets, ordered alloys and semimetals, every crystal of over 24 atoms, and those with Pr, Nd or a noble gas. Eleven electron barriers with those metals, seven of them Cr's, were then 0.77 eV off, or 0.43 without Cr on BN, which was 2.2 eV too low. Three more were stopped unfinished.", "properties": {"electron barrier": {"bar": "missed, with an error in a change of substrate of 0.63 eV, against a bar of 0.40 and 1.31 for predicting no change", "least_change_taken_as_resolved": "0.65 eV"}, "hole barrier": {"bar": "missed, with an error in a change of substrate of 0.80 eV, against a bar of 0.40 and 1.71 for predicting no change", "least_change_taken_as_resolved": "0.8 eV"}}, "failed": {"a barrier's change between two metals on one substrate": "an error of 0.44 eV, against a bar of 0.40 and 0.38 for predicting no change", "work of separation": "an error in a change of 1.04 J/m², against a bar of 0.45 and 0.54 for predicting no change"}}, "known_limit": "Against measurements of liquid metals on crystals with a gap, this method's works of separation did worse than predicting no change. They are those of ideal, clean faces, and can be many times the measured ones, above all on diamond, SiC and nitrides. Our DFT code often warns that a k-mesh, which is shifted off Γ, lacks the crystal's symmetry. For 107 bulk crystals with that warning, the HSE06 gaps were within 0.1 eV of VASP's. Its effect on the slabs is untested.", "warnings": ["Nothing tests how far the two crystals would react in time, or whether this interface could be grown. Other faces, endings or oxygen contents can give very different values."], "caution": "Some of these results are doubtful; see the notes after them.", "substrate": {"formula": "CuAlO2", "space_group": "R-3m", "lattice_lengths_A": [2.834, 2.834, 16.945], "face": "(01-12)", "cells_in_the_ending": 1, "outer_planes_before_relaxing": "O, CuAl at 0.5 Å, O at 1.0 Å, O at 2.4 Å", "on_the_relaxed_bare_face": "each element's outermost atom lies at a depth of 0.0 Å for O, 0.5 Å for Cu and 0.6 Å for Al", "hse06_gap_eV": 3.5, "r2scan_rvv10_gap_without_spin_orbit_coupling_eV": 2.24, "spin_orbit_coupling_included": true, "bare_ionisation_energy_eV": 5.93, "bare_electron_affinity_eV": 2.43}, "film": {"formula": "ThP", "space_group": "Fm-3m", "lattice_lengths_A": [5.854, 5.854, 5.854], "face": "(100)", "cells_in_the_ending": 1, "outer_planes_before_relaxing": "ThP, ThP at 2.9 Å", "on_the_relaxed_bare_face": "each element's outermost atom lies at a depth of 0.0 Å for P and 0.2 Å for Th", "note": "The lattice lengths are the unstrained crystal's, and the bare levels the strained film's.", "bare_work_function_eV": 2.85}, "fit": "2 cells of ThP(100) on 2 of CuAlO₂(01-12), with [010] along [2-1-10], in 33.3 Å² and 80 atoms; the film is strained by +0.4% and −3.2% in the plane and +0.5% along its normal", "values": {"electron_barrier_eV": 0.82, "hole_barrier_eV": 2.68, "work_of_separation_J_per_m2": 0.98, "shortest_distance_across_A": 2.16, "interface_dipole_eV": -0.41}, "standard_errors": {}, "definitions": {"electron_barrier_eV": "The substrate's conduction edge less the Fermi level.", "hole_barrier_eV": "The Fermi level less the substrate's valence edge.", "work_of_separation_J_per_m2": "The energy to part the interface into two relaxed slabs, with the film still strained.", "shortest_distance_across_A": "The shortest distance between an atom of the substrate and one of the film.", "interface_dipole_eV": "How far joining raises the film's levels against the substrate's, from where a common vacuum level puts them."}, "search": ["the learned potential PET-MAD, with D3's dispersion, relaxed 32 placings, and has a work of separation of 1.02 J/m² for this one", "CuAlO₂ ends, before relaxing and in one cell of its face, in O, CuAl at 0.5 Å, O at 1.0 Å, O at 2.4 Å", "ThP ends, before relaxing and in one cell of its face, in ThP, ThP at 2.9 Å"], "other_endings": [], "bonding": "shortest distance across 2.16 Å (P–Cu, the film's atom first); contacts within 1.17 times their covalent radii and 0.7 Å of both atoms' shortest: P–Cu 3.0 per nm² at 2.16 Å, Th–O 3.0 per nm² at 2.39 Å, Th–Cu 3.0 per nm² at 3.27 Å", "structure": {"cell_A": [[5.669, 0.0, 0.0], [0.0, 5.881, 0.0], [0.0, 0.0, 43.2]], "symbols": "O Cu Al O O Cu Al O O Cu Al O O Cu Al O O Cu Al O O Cu Al O O Cu Al O O Cu Al O O Cu Al O O Cu Al O O Cu Al O O Cu Al O O Cu Al O O Cu Al O O Cu Al O O Cu Al O Th P Th P Th P Th P Th P Th P Th P Th P", "substrate_atoms": 64, "positions_from_the_learned_potential_A": [[1.42, 2.82, 7.06], [1.42, 1.03, 7.55], [5.67, 3.79, 7.63], [1.42, 5.09, 7.97], [5.67, 3.54, 9.46], [0.0, 1.75, 9.93], [1.42, 4.71, 9.9], [5.67, 5.85, 10.41], [1.42, 4.25, 11.76], [1.42, 2.47, 12.27], [0.0, 5.41, 12.27], [1.42, 0.68, 12.78], [0.0, 4.94, 14.11], [0.0, 3.15, 14.62], [1.42, 0.21, 14.62], [0.0, 1.36, 15.14], [1.42, 5.62, 16.46], [1.42, 3.83, 16.98], [0.0, 0.89, 16.98], [1.42, 2.04, 17.5], [0.0, 0.42, 18.82], [0.0, 4.51, 19.34], [1.42, 1.57, 19.34], [0.0, 2.73, 19.87], [1.41, 1.12, 21.22], [1.41, 5.2, 21.63], [5.67, 2.28, 21.69], [1.44, 3.43, 22.19], [0.0, 1.9, 23.67], [5.65, 0.12, 24.11], [1.41, 3.13, 23.99], [5.67, 4.22, 24.42], [4.25, 2.82, 7.06], [4.25, 1.03, 7.55], [2.83, 3.79, 7.63], [4.25, 5.09, 7.97], [2.83, 3.54, 9.46], [2.84, 1.75, 9.93], [4.25, 4.71, 9.9], [2.83, 5.85, 10.41], [4.25, 4.25, 11.76], [4.25, 2.47, 12.27], [2.83, 5.41, 12.27], [4.25, 0.68, 12.78], [2.83, 4.94, 14.11], [2.83, 3.15, 14.62], [4.25, 0.21, 14.62], [2.83, 1.36, 15.14], [4.25, 5.62, 16.46], [4.25, 3.83, 16.98], [2.83, 0.89, 16.98], [4.25, 2.04, 17.5], [2.83, 0.42, 18.82], [2.83, 4.51, 19.34], [4.25, 1.57, 19.34], [2.83, 2.72, 19.87], [4.26, 1.12, 21.22], [4.26, 5.2, 21.64], [2.84, 2.23, 21.71], [4.23, 3.43, 22.19], [2.83, 1.85, 23.59], [2.93, 0.7, 25.14], [4.25, 3.13, 24.0], [2.82, 3.88, 24.93], [2.79, 0.55, 35.93], [2.79, 3.5, 36.14], [2.79, 3.5, 33.13], [2.79, 0.56, 33.14], [2.79, 0.57, 30.26], [2.79, 3.51, 30.17], [2.79, 3.58, 27.26], [2.77, 0.62, 27.31], [5.62, 3.49, 35.93], [5.62, 0.56, 36.14], [5.62, 0.56, 33.13], [5.62, 3.5, 33.14], [5.62, 3.49, 30.24], [5.62, 0.55, 30.17], [5.61, 0.54, 27.35], [5.62, 3.44, 27.34]], "relaxed_positions_A": [[1.42, 2.82, 7.06], [1.42, 1.03, 7.55], [5.67, 3.79, 7.63], [1.42, 5.09, 7.97], [5.67, 3.54, 9.46], [0.0, 1.75, 9.93], [1.42, 4.71, 9.9], [5.67, 5.85, 10.41], [1.42, 4.25, 11.76], [1.42, 2.47, 12.27], [0.0, 5.41, 12.27], [1.42, 0.68, 12.78], [0.0, 4.94, 14.11], [0.0, 3.15, 14.62], [1.42, 0.21, 14.62], [0.0, 1.36, 15.14], [1.42, 5.62, 16.46], [1.42, 3.83, 16.98], [0.0, 0.89, 16.98], [1.42, 2.04, 17.5], [0.0, 0.42, 18.82], [0.0, 4.51, 19.34], [1.42, 1.57, 19.34], [-0.0, 2.73, 19.85], [1.4, 1.12, 21.19], [1.4, 5.21, 21.63], [5.67, 2.29, 21.7], [1.44, 3.44, 22.17], [-0.0, 1.9, 23.62], [5.64, 0.12, 24.07], [1.41, 3.13, 24.0], [5.66, 4.22, 24.39], [4.25, 2.82, 7.06], [4.25, 1.03, 7.55], [2.83, 3.79, 7.63], [4.25, 5.09, 7.97], [2.83, 3.54, 9.46], [2.84, 1.75, 9.93], [4.25, 4.71, 9.9], [2.83, 5.85, 10.41], [4.25, 4.25, 11.76], [4.25, 2.47, 12.27], [2.83, 5.41, 12.27], [4.25, 0.68, 12.78], [2.83, 4.94, 14.11], [2.83, 3.15, 14.62], [4.25, 0.21, 14.62], [2.83, 1.36, 15.14], [4.25, 5.62, 16.46], [4.25, 3.83, 16.98], [2.83, 0.89, 16.98], [4.25, 2.04, 17.5], [2.83, 0.42, 18.82], [2.83, 4.51, 19.34], [4.25, 1.57, 19.34], [2.83, 2.72, 19.85], [4.26, 1.12, 21.19], [4.27, 5.21, 21.63], [2.83, 2.23, 21.72], [4.23, 3.44, 22.17], [2.83, 1.85, 23.55], [2.91, 0.74, 25.13], [4.25, 3.13, 24.01], [2.83, 3.89, 24.88], [2.8, 0.51, 35.93], [2.8, 3.45, 36.14], [2.8, 3.46, 33.13], [2.8, 0.51, 33.14], [2.8, 0.52, 30.22], [2.8, 3.46, 30.17], [2.81, 3.47, 27.23], [2.79, 0.51, 27.28], [5.63, 3.45, 35.93], [5.63, 0.51, 36.14], [5.63, 0.52, 33.13], [5.63, 3.46, 33.14], [5.64, 3.44, 30.24], [5.64, 0.5, 30.18], [5.64, 0.48, 27.32], [5.64, 3.4, 27.28]], "largest_force_eV_per_A": 0.075}, "notes_on_the_results": {"warnings": ["The joined cell has rearranged, moving an atom of Cu in CuAlO₂ by 1.3 Å, and another search could end elsewhere.", "The crystals have begun to react or mix, and the values include that. These atoms have lost at least half of their shortest bonds to their own crystal, and are bonded to the other: 1 Cu of CuAlO₂ (from O to P)."]}, "run_times": ["structure search with the learned potential PET-MAD and D3 (80 atoms): 138 s on 16 vCPUs (AMD EPYC).", "r²SCAN+rVV10 potentials and edges of a bulk crystal in our DFT code (4 atoms): 5 s on 16 vCPUs (AMD EPYC).", "HSE06 band edges of a bulk crystal in our DFT code (4 atoms): 6 s on 16 vCPUs (AMD EPYC).", "r²SCAN+rVV10 relaxation of a slab in our DFT code, 3 runs (16 to 80 atoms): 29 to 297 s each on 16 vCPUs (Intel Xeon).", "r²SCAN+rVV10 single point of a slab in our DFT code, 3 runs (16 to 80 atoms): 22 to 121 s each on 16 vCPUs (Intel Xeon)."]}